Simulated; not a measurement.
{"subject": "Diffusion of Nb along the Σ17 (530)[001] symmetric tilt boundary of Mo (bcc)", "series": ["Solutes and the host's own atoms diffusing along the Σ17 (530)[001] symmetric tilt boundary of Mo (bcc), in which the moving element changes", "Diffusion of Nb along grain boundaries of Mo (bcc), in which the boundary changes", "Diffusion of Nb along the Σ17 (530)[001] symmetric tilt boundary of metals, in which the host changes"], "method": "Plane-wave PAW r²SCAN, at a cutoff of 450 eV, with no spin–orbit coupling, zero-point energy, tunnelling or entropy. The periodic cell has 144 sites and one defect, 9.5 Å from its images. Its size is fixed, as are the atoms at its second boundary, 13.2 Å away. The perfect crystal's cell has 128 sites, and meshes that are about as dense. A learned potential proposed the defect's forms and the hops between them, some of several atoms at once, within about 4.5 Å of the boundary. An optimiser of ours then relaxed on r²SCAN's forces the forms that might be lowest, and the forms and saddles of the lowest routes, aiming at 0.03 eV/Å, on 4 k-points and with a Gaussian smearing of 0.25 eV. Those runs had no spin. It passed by those of the host's hops that the potential, corrected by the case's DFT results, put about 0.3 eV or more under their route's top. Hops in which atoms pass from site to site in a ring round the cell were left out. Each relaxed hop was traced from end to end, in steps that move no atom by more than about 1 Å, so a short one may have no points but its ends and its top. No frequencies were calculated. Each energy is a single point on 25 k-points, with a search for lower electronic states, extrapolated from a smearing of 0.15 eV. There the program solves a few k-points and interpolates to the rest, and the search's trials take a coarser mesh. The other methods are such single points on r²SCAN's deciding structures, on 25 k-points, scaled to their own volume of Mo: PBEsol (300 eV, lengths × 0.9932) and RPBE (300 eV, lengths × 1.008). Lengths, charges and moments are r²SCAN's. A route is a chain of hops that carries Nb on without end, at least partly along the named direction, and its migration barrier is its highest point over that defect's lowest form. A guest and its vacancy or extra atom travel together, within about half the cell's width, so routes on which they part are left out. Each activation energy counts from the lowest state in its own cell, so where the boundary binds the mover it can have a higher one than the crystal and still carry more. An activation energy adds the cost of forming that defect from the lowest state of Nb in the same cell, with the host's atoms taken from or given to the perfect crystal.", "known_errors": "In random cases without a gap, a second search, twice as hard and on another potential, changed the easiest direction's value by 0.03 eV on average (2% of the mean value), and by over 0.1 eV in 4 of 32, and the other direction's by 0.02 eV on average (1% of the mean value), and by over 0.1 eV in 3 of 32. In tests, mostly of metals' grain boundaries, a new search in a cell of about twice the area changed the easiest direction's value by 0.15 eV on average (8% of the mean value), and by over 0.1 eV in 7 of 12, and the other direction's by 0.13 eV on average (6% of the mean value), and by over 0.1 eV in 3 of 11. One ordered boundary or interface at 0 K isn't a real one, which is more disordered and has many routes.", "lab_check": "This sort missed its lab check, of activation energies in metals. Differences between guests in one metal were off by 0.41 eV, or 148% of their measured size. Differences between metals' self-diffusion were off by 0.50 eV, or 54% of their measured size. Most guests' measurements are of the triple product, which includes segregation, and were compared with the route's top over the guest in the perfect crystal. The median of three of our higher-energy boundaries stood for a polycrystal. Each was taken in its easiest direction, though a real polycrystal needs the harder ones too.", "clean_boundary": {"method": "r²SCAN", "crystal": "bcc", "sigma": 17, "disorientation_deg": 28.07, "energy_J_m2": 2.053, "excess_volume_A": 0.22, "work_of_separation_J_m2": 4.55, "roomiest_hole_radius_A": 2.0, "roomiest_hole_radius_in_the_bulk_A": 1.76, "repeat_in_coincidence_cells": 1, "found_by": "A search of 2,924 trials on interatomic potentials, ranked by the learned PET-MAD, varied the grains' slide, the boundary's number of atoms and its repeat, at the crystal's composition. r²SCAN relaxed the lowest candidates, and this is the lowest of those that ended soundly, or the simplest that ties with it."}, "doubts": ["Some of these results are doubtful; see the notes after them."], "in_the_perfect_crystal": [{"defect": "Nb on a site", "searched": {"PET-MAD": {"starts": 5, "forms": 1}, "r²SCAN": {"forms": 1}}, "forms": [{"form": "A", "Nb": {"neighbours_A": {"Mo": [2.75, 2.75, 2.75, 2.75, 2.75, 2.75, 2.75, 2.75, 3.16, 3.16, 3.16, 3.16, 3.16, 3.16]}, "next_atom_beyond_those_A": 4.46, "Voronoi_volume_A3": 15.9, "from_the_nearest_Mo_site_A": 0.0, "Bader_charge_e": 0.69}, "over_the_lowest_form_eV": {"r²SCAN": 0.0}}], "lowest_form_over_the_lowest_state_of_Nb_here_eV": {"r²SCAN": 0.0, "PBEsol": 0.0, "RPBE": 0.0}}, {"defect": "Nb in place of Mo, with one Mo vacancy", "searched": {"PET-MAD": {"starts": 25, "forms": 5, "paths": 16}, "r²SCAN": {"forms": 5, "paths": 3, "further_tops_looked_at": 1}}, "forms": [{"form": "A", "Nb": {"neighbours_A": {"Mo": [2.74, 2.74, 2.74, 2.74, 2.75, 2.75, 2.75, 2.75, 3.16, 3.16, 3.16, 3.16, 3.19, 3.19]}, "next_atom_beyond_those_A": 4.46, "Voronoi_volume_A3": 15.9, "from_the_nearest_Mo_site_A": 0.0, "Bader_charge_e": 0.67}, "emptiest_Mo_site_before_it_was_emptied": {"neighbours_A": {"Mo": [2.73, 2.73, 2.73, 2.73, 2.73, 2.73, 2.73, 2.73, 3.15, 3.15, 3.15, 3.15, 3.15, 3.15]}, "next_atom_beyond_those_A": 4.46, "Voronoi_volume_A3": 15.6}, "nearest_atom_to_that_site_now_A": 2.71, "Nb_to_that_A": 6.3, "over_the_lowest_form_eV": {"r²SCAN": 0.0}}, {"form": "B", "Nb": {"neighbours_A": {"Mo": [2.74, 2.75, 2.75, 2.75, 2.75, 2.75, 2.75, 2.77, 3.16, 3.16, 3.16, 3.16, 3.16, 3.17]}, "next_atom_beyond_those_A": 4.46, "Voronoi_volume_A3": 16.0, "from_the_nearest_Mo_site_A": 0.0, "Bader_charge_e": 0.69}, "emptiest_Mo_site_before_it_was_emptied": {"neighbours_A": {"Mo": [2.73, 2.73, 2.73, 2.73, 2.73, 2.73, 2.73, 2.73, 3.15, 3.15, 3.15, 3.15, 3.15, 3.15]}, "next_atom_beyond_those_A": 4.46, "Voronoi_volume_A3": 15.6}, "nearest_atom_to_that_site_now_A": 2.7, "Nb_to_that_A": 5.22, "over_the_lowest_form_eV": {"r²SCAN": 0.01}}, {"form": "C", "Nb": {"neighbours_A": {"Mo": [2.75, 2.75, 2.75, 2.75, 2.75, 2.75, 2.75, 2.75, 3.15, 3.15, 3.15, 3.15, 3.17, 3.17]}, "next_atom_beyond_those_A": 4.45, "Voronoi_volume_A3": 15.9, "from_the_nearest_Mo_site_A": 0.01, "Bader_charge_e": 0.69}, "emptiest_Mo_site_before_it_was_emptied": {"neighbours_A": {"Mo": [2.73, 2.73, 2.73, 2.73, 2.73, 2.73, 2.73, 2.73, 3.15, 3.15, 3.15, 3.15, 3.15, 3.15]}, "next_atom_beyond_those_A": 4.46, "Voronoi_volume_A3": 15.6}, "nearest_atom_to_that_site_now_A": 2.7, "Nb_to_that_A": 4.44, "over_the_lowest_form_eV": {"r²SCAN": 0.02}}, {"form": "D", "Nb": {"neighbours_A": {"Mo": [2.72, 2.72, 2.72, 2.76, 2.77, 2.77, 2.82, 3.11, 3.11, 3.11, 3.2, 3.2, 3.2]}, "next_atom_beyond_those_A": 4.36, "Voronoi_volume_A3": 17.7, "from_the_nearest_Mo_site_A": 0.09, "Bader_charge_e": 0.72}, "emptiest_Mo_site_before_it_was_emptied": {"neighbours_A": {"Mo": [2.73, 2.73, 2.73, 2.73, 2.73, 2.73, 2.73, 2.73, 3.15, 3.15, 3.15, 3.15, 3.15, 3.15]}, "next_atom_beyond_those_A": 4.46, "Voronoi_volume_A3": 15.6}, "nearest_atom_to_that_site_now_A": 2.64, "Nb_to_that_A": 2.64, "over_the_lowest_form_eV": {"r²SCAN": 0.03}}], "lowest_form_over_the_lowest_state_of_Nb_here_eV": {"r²SCAN": 3.05, "PBEsol": 2.96, "RPBE": 2.75}, "main_hops": [{"hop": 1, "between_forms": ["D", "D"], "atoms_that_move_A": [["Nb", 2.55]], "Nb_at_the_top": {"neighbours_A": {"Mo": [2.69, 2.69, 2.69, 2.7, 2.7, 2.7]}, "next_atom_beyond_those_A": 3.38, "Voronoi_volume_A3": 19.8, "Bader_charge_e": 0.71}, "top_over_its_two_ends_eV": {"r²SCAN": [1.14, 1.14]}, "top_over_the_lowest_form_eV": {"r²SCAN": 1.17}}, {"hop": 2, "between_forms": ["D", "C"], "atoms_that_move_A": [["Mo", 2.68]], "Mo_at_the_top": {"neighbours_A": {"Mo": [2.65, 2.66, 2.66, 2.7, 2.71, 2.71]}, "next_atom_beyond_those_A": 3.19, "Voronoi_volume_A3": 19.3, "Bader_charge_e": 0.1}, "top_over_its_two_ends_eV": {"r²SCAN": [1.36, 1.37]}, "top_over_the_lowest_form_eV": {"r²SCAN": 1.39}}], "lowest_route_in_any_direction": {"hops_in_a_repeat": 7, "repeat_A": 2.74, "highest_hop": 2, "migration_barrier_eV": {"r²SCAN": 1.39, "PBEsol": 1.29, "RPBE": 1.23}}}, {"defect": "Nb as an interstitial, or on a site beside an interstitial Mo atom", "not_calculated": "The learned potential put this defect's forms, and any routes that it found, over 1 eV above another's."}], "at_the_boundary": [{"defect": "Nb on a site", "searched": {"PET-MAD": {"starts": 24, "forms": 8}, "r²SCAN": {"forms": 1}}, "forms": [{"form": "A", "Nb": {"height_A": 0.58, "neighbours_A": {"Mo": [2.71, 2.74, 2.79, 2.82, 2.85, 2.86, 3.13, 3.15, 3.18, 3.19, 3.2, 3.28, 3.37]}, "next_atom_beyond_those_A": 3.42, "Voronoi_volume_A3": 18.1, "from_the_nearest_Mo_site_A": 0.1, "Bader_charge_e": 0.74}, "over_the_lowest_form_eV": {"r²SCAN": 0.0}}], "lowest_form_over_the_lowest_state_of_Nb_here_eV": {"r²SCAN": 0.0, "PBEsol": 0.0, "RPBE": 0.0}}, {"defect": "Nb in place of Mo, with one Mo vacancy", "searched": {"PET-MAD": {"starts": 284, "forms": 265, "paths": 767}, "r²SCAN": {"forms": 42, "paths": 22, "further_tops_looked_at": 19}}, "forms": [{"form": "A", "Nb": {"height_A": 1.09, "neighbours_A": {"Mo": [2.69, 2.73, 2.82, 2.87, 2.88, 2.95, 2.98, 3.04, 3.09, 3.28, 3.37, 3.38]}, "next_atom_beyond_those_A": 3.68, "Voronoi_volume_A3": 19.5, "from_the_nearest_Mo_site_A": 0.57, "Bader_charge_e": 0.73}, "emptiest_Mo_site_before_it_was_emptied": {"height_A": 0.52, "neighbours_A": {"Mo": [2.45, 2.52, 2.68, 2.74, 2.75, 2.79, 2.9, 2.99, 3.07, 3.15, 3.15, 3.2]}, "next_atom_beyond_those_A": 3.53, "Voronoi_volume_A3": 15.9}, "nearest_atom_to_that_site_now_A": 1.88, "Nb_to_that_A": 1.88, "over_the_lowest_form_eV": {"r²SCAN": 0.0}}, {"form": "B", "Nb": {"height_A": 0.46, "neighbours_A": {"Mo": [2.71, 2.74, 2.74, 2.8, 2.9, 3.16, 3.16, 3.17, 3.18, 3.19, 3.24, 3.27]}, "next_atom_beyond_those_A": 3.44, "Voronoi_volume_A3": 19.3, "from_the_nearest_Mo_site_A": 0.18, "Bader_charge_e": 0.76}, "emptiest_Mo_site_before_it_was_emptied": {"height_A": 0.52, "neighbours_A": {"Mo": [2.45, 2.52, 2.68, 2.74, 2.75, 2.79, 2.9, 2.99, 3.07, 3.15, 3.15, 3.2]}, "next_atom_beyond_those_A": 3.53, "Voronoi_volume_A3": 15.9}, "nearest_atom_to_that_site_now_A": 2.07, "Nb_to_that_A": 2.73, "over_the_lowest_form_eV": {"r²SCAN": 0.04}}, {"form": "C", "Nb": {"height_A": 0.66, "neighbours_A": {"Mo": [2.68, 2.72, 2.8, 2.84, 2.87, 3.09, 3.13, 3.17, 3.2, 3.22, 3.24, 3.25]}, "next_atom_beyond_those_A": 3.44, "Voronoi_volume_A3": 19.2, "from_the_nearest_Mo_site_A": 0.08, "Bader_charge_e": 0.72}, "emptiest_Mo_site_before_it_was_emptied": {"height_A": 0.52, "neighbours_A": {"Mo": [2.45, 2.52, 2.68, 2.74, 2.75, 2.79, 2.9, 2.99, 3.07, 3.15, 3.15, 3.2]}, "next_atom_beyond_those_A": 3.53, "Voronoi_volume_A3": 15.9}, "nearest_atom_to_that_site_now_A": 2.12, "Nb_to_that_A": 2.66, "over_the_lowest_form_eV": {"r²SCAN": 0.05}}, {"form": "D", "Nb": {"height_A": 0.51, "neighbours_A": {"Mo": [2.46, 2.51, 2.74, 2.76, 2.78, 2.86, 2.87, 2.97, 3.07, 3.08, 3.17]}, "next_atom_beyond_those_A": 3.63, "Voronoi_volume_A3": 16.4, "from_the_nearest_Mo_site_A": 0.09, "Bader_charge_e": 0.45}, "emptiest_Mo_site_before_it_was_emptied": {"height_A": 0.52, "neighbours_A": {"Mo": [2.45, 2.52, 2.68, 2.74, 2.75, 2.79, 2.9, 2.99, 3.07, 3.15, 3.15, 3.2]}, "next_atom_beyond_those_A": 3.53, "Voronoi_volume_A3": 15.9}, "nearest_atom_to_that_site_now_A": 2.08, "Nb_to_that_A": 3.24, "over_the_lowest_form_eV": {"r²SCAN": 0.73}}, {"form": "E", "Nb": {"height_A": 0.62, "neighbours_A": {"Mo": [2.67, 2.74, 2.82, 2.82, 2.83, 3.04, 3.08, 3.16, 3.21, 3.31, 3.31, 3.37]}, "next_atom_beyond_those_A": 3.41, "Voronoi_volume_A3": 20.1, "from_the_nearest_Mo_site_A": 0.11, "Bader_charge_e": 0.75}, "emptiest_Mo_site_before_it_was_emptied": {"height_A": 1.95, "neighbours_A": {"Mo": [2.64, 2.65, 2.7, 2.73, 2.83, 2.85, 2.87, 2.99, 3.15, 3.15, 3.2, 3.2, 3.21, 3.25]}, "next_atom_beyond_those_A": 4.07, "Voronoi_volume_A3": 16.7}, "nearest_atom_to_that_site_now_A": 2.55, "Nb_to_that_A": 2.82, "over_the_lowest_form_eV": {"r²SCAN": 1.34}}, {"form": "F", "Nb": {"height_A": 1.78, "neighbours_A": {"Mo": [2.68, 2.74, 2.75, 2.85, 2.89, 2.95, 2.97, 3.16, 3.17, 3.21, 3.31, 3.33, 3.35]}, "next_atom_beyond_those_A": 3.85, "Voronoi_volume_A3": 19.9, "from_the_nearest_Mo_site_A": 0.2, "Bader_charge_e": 0.73}, "emptiest_Mo_site_before_it_was_emptied": {"height_A": 0.65, "neighbours_A": {"Mo": [2.68, 2.68, 2.74, 2.77, 2.79, 2.87, 3.04, 3.15, 3.15, 3.17, 3.25, 3.28, 3.29]}, "next_atom_beyond_those_A": 3.44, "Voronoi_volume_A3": 17.6}, "nearest_atom_to_that_site_now_A": 2.48, "Nb_to_that_A": 2.71, "over_the_lowest_form_eV": {"r²SCAN": 1.46}}, {"form": "G", "Nb": {"height_A": 0.51, "neighbours_A": {"Mo": [2.46, 2.61, 2.68, 2.81, 2.95, 3.01, 3.03, 3.04, 3.1, 3.19, 3.27]}, "next_atom_beyond_those_A": 3.64, "Voronoi_volume_A3": 19.1, "from_the_nearest_Mo_site_A": 0.29, "Bader_charge_e": 0.59}, "emptiest_Mo_site_before_it_was_emptied": {"height_A": 0.65, "neighbours_A": {"Mo": [2.68, 2.68, 2.74, 2.77, 2.79, 2.87, 3.04, 3.15, 3.15, 3.17, 3.25, 3.28, 3.29]}, "next_atom_beyond_those_A": 3.44, "Voronoi_volume_A3": 17.6}, "nearest_atom_to_that_site_now_A": 2.4, "Nb_to_that_A": 2.4, "over_the_lowest_form_eV": {"r²SCAN": 1.73}}], "lowest_form_over_the_lowest_state_of_Nb_here_eV": {"r²SCAN": 1.29, "PBEsol": 1.3, "RPBE": 1.17}, "main_hops": [{"hop": 1, "between_forms": ["F", "E"], "atoms_that_move_A": [["Nb", 2.66]], "Nb_at_the_top": {"height_A": 0.43, "neighbours_A": {"Mo": [2.55, 2.78, 2.92, 2.95, 3.1, 3.18, 3.23, 3.24, 3.27, 3.32, 3.37]}, "next_atom_beyond_those_A": 3.71, "Voronoi_volume_A3": 22.3, "Bader_charge_e": 0.78}, "top_over_its_two_ends_eV": {"r²SCAN": [0.42, 0.54]}, "top_over_the_lowest_form_eV": {"r²SCAN": 1.87}}, {"hop": 2, "between_forms": ["one that isn't listed", "one that isn't listed"], "atoms_that_move_A": [["Mo", 2.56]], "Mo_at_the_top": {"height_A": 0.61, "neighbours_A": {"Mo": [2.47, 2.66, 2.67, 2.69, 2.77, 2.86, 3.0]}, "next_atom_beyond_those_A": 3.27, "Voronoi_volume_A3": 19.3, "Bader_charge_e": 0.0}, "top_over_the_lowest_form_eV": {"r²SCAN": 1.99}}, {"hop": 3, "between_forms": ["one that isn't listed", "one that isn't listed"], "atoms_that_move_A": [["Mo", 2.72]], "Mo_at_the_top": {"height_A": 0.55, "neighbours_A": {"Mo": [2.5, 2.57, 2.62, 2.84, 2.87, 2.88, 2.89, 3.11]}, "next_atom_beyond_those_A": 3.18, "Voronoi_volume_A3": 19.1, "Bader_charge_e": -0.01}, "top_over_the_lowest_form_eV": {"r²SCAN": 2.02}}, {"hop": 4, "between_forms": ["G", "D"], "atoms_that_move_A": [["Mo", 2.76]], "Mo_at_the_top": {"height_A": 0.54, "neighbours_A": {"Mo": [2.53, 2.57, 2.58]}, "next_atom_beyond_those_A": 2.85, "Voronoi_volume_A3": 19.2, "Bader_charge_e": -0.06}, "top_over_its_two_ends_eV": {"r²SCAN": [0.31, 1.31]}, "top_over_the_lowest_form_eV": {"r²SCAN": 2.04}}], "lowest_route_along_[001]": {"hops_in_a_repeat": 40, "repeat_A": {"[001]": 4.73, "[3-50]": 9.19}, "highest_hop": 4, "migration_barrier_eV": {"r²SCAN": 2.04, "PBEsol": 2.06, "RPBE": 1.9}}, "lowest_route_along_[3-50]": {"hops_in_a_repeat": 40, "repeat_A": {"[001]": 4.73, "[3-50]": 9.19}, "highest_hop": 4, "migration_barrier_eV": {"r²SCAN": 2.04, "PBEsol": 2.06, "RPBE": 1.9}}}, {"defect": "Nb as an interstitial, or on a site beside an interstitial Mo atom", "searched": {"PET-MAD": {"starts": 202, "forms": 48, "paths": 660}, "r²SCAN": {"forms": 17, "paths": 10, "further_tops_looked_at": 16}}, "forms": [{"form": "A", "Nb": {"height_A": 1.88, "neighbours_A": {"Mo": [2.67, 2.69, 2.72, 2.82, 2.82, 2.89, 2.95, 2.99, 3.15, 3.18, 3.22, 3.27, 3.29, 3.32]}, "next_atom_beyond_those_A": 3.7, "Voronoi_volume_A3": 17.4, "from_the_nearest_Mo_site_A": 0.16, "Bader_charge_e": 0.74}, "Mo_atom_farthest_off_a_site": {"height_A": 0.26, "neighbours_A": {"Mo": [2.34, 2.4, 2.61, 2.62, 2.68, 2.74, 2.81, 2.83, 2.99, 3.01]}, "next_atom_beyond_those_A": 3.39, "Voronoi_volume_A3": 14.4, "from_the_nearest_Mo_site_A": 1.35}, "Nb_to_that_A": 5.35, "host_atoms_well_off_their_sites": 2, "over_the_lowest_form_eV": {"r²SCAN": 0.0}}, {"form": "B", "Nb": {"height_A": 3.01, "neighbours_A": {"Mo": [2.71, 2.74, 2.75, 2.76, 2.8, 2.82, 2.88, 3.07, 3.08, 3.16, 3.22, 3.23, 3.27, 3.35, 3.41]}, "next_atom_beyond_those_A": 4.25, "Voronoi_volume_A3": 17.2, "from_the_nearest_Mo_site_A": 0.08, "Bader_charge_e": 0.75}, "Mo_atom_farthest_off_a_site": {"height_A": 0.26, "neighbours_A": {"Mo": [2.33, 2.4, 2.6, 2.67, 2.69, 2.75, 2.81, 2.83, 2.99, 3.0]}, "next_atom_beyond_those_A": 3.35, "Voronoi_volume_A3": 14.5, "from_the_nearest_Mo_site_A": 1.35}, "Nb_to_that_A": 3.35, "host_atoms_well_off_their_sites": 2, "over_the_lowest_form_eV": {"r²SCAN": 0.0}}, {"form": "C", "Nb": {"height_A": 0.47, "neighbours_A": {"Mo": [2.64, 2.67, 2.68, 2.71, 2.85, 2.85, 3.03, 3.06, 3.08, 3.23, 3.26]}, "next_atom_beyond_those_A": 3.44, "Voronoi_volume_A3": 17.7, "from_the_nearest_Mo_site_A": 0.35, "Bader_charge_e": 0.75}, "Mo_atom_farthest_off_a_site": {"height_A": 0.29, "neighbours_A": {"Mo": [2.32, 2.39, 2.67, 2.7, 2.73, 2.8, 2.83, 2.97, 2.98], "Nb": [2.64]}, "next_atom_beyond_those_A": 3.43, "Voronoi_volume_A3": 14.5, "from_the_nearest_Mo_site_A": 1.33}, "Nb_to_that_A": 2.64, "host_atoms_well_off_their_sites": 2, "over_the_lowest_form_eV": {"r²SCAN": 0.03}}, {"form": "D", "Nb": {"height_A": 1.95, "neighbours_A": {"Mo": [2.69, 2.69, 2.75, 2.78, 2.78, 2.87, 2.89, 3.03, 3.15, 3.22, 3.23, 3.26, 3.31, 3.36, 3.49]}, "next_atom_beyond_those_A": 4.1, "Voronoi_volume_A3": 17.4, "from_the_nearest_Mo_site_A": 0.1, "Bader_charge_e": 0.73}, "Mo_atom_farthest_off_a_site": {"height_A": 0.22, "neighbours_A": {"Mo": [2.34, 2.4, 2.58, 2.64, 2.67, 2.8, 2.88, 3.03, 3.04], "Nb": [2.78]}, "next_atom_beyond_those_A": 3.35, "Voronoi_volume_A3": 14.6, "from_the_nearest_Mo_site_A": 1.36}, "Nb_to_that_A": 2.78, "host_atoms_well_off_their_sites": 2, "over_the_lowest_form_eV": {"r²SCAN": 0.06}}, {"form": "E", "Nb": {"height_A": 1.59, "neighbours_A": {"Mo": [2.48, 2.64, 2.69, 2.7, 2.76, 2.78, 3.05, 3.05, 3.08, 3.15, 3.15, 3.15, 3.18]}, "next_atom_beyond_those_A": 3.88, "Voronoi_volume_A3": 16.1, "from_the_nearest_Mo_site_A": 0.11, "Bader_charge_e": 0.6}, "Mo_atom_farthest_off_a_site": {"height_A": 0.25, "neighbours_A": {"Mo": [2.33, 2.4, 2.6, 2.65, 2.69, 2.76, 2.82, 2.85, 2.99, 3.01]}, "next_atom_beyond_those_A": 3.38, "Voronoi_volume_A3": 14.6, "from_the_nearest_Mo_site_A": 1.36}, "Nb_to_that_A": 3.88, "host_atoms_well_off_their_sites": 2, "over_the_lowest_form_eV": {"r²SCAN": 0.33}}, {"form": "F", "Nb": {"height_A": 1.21, "neighbours_A": {"Mo": [2.35, 2.46, 2.67, 2.67, 2.78, 2.78, 2.96]}, "next_atom_beyond_those_A": 3.02, "Voronoi_volume_A3": 15.6, "from_the_nearest_Mo_site_A": 0.97, "Bader_charge_e": 0.48}, "Mo_atom_farthest_off_a_site": {"height_A": 0.27, "neighbours_A": {"Nb": [2.35], "Mo": [2.38, 2.59, 2.66, 2.69, 2.77, 2.8, 2.86, 2.99, 2.99]}, "next_atom_beyond_those_A": 3.43, "Voronoi_volume_A3": 14.6, "from_the_nearest_Mo_site_A": 1.39}, "Nb_to_that_A": 2.35, "host_atoms_well_off_their_sites": 1, "over_the_lowest_form_eV": {"r²SCAN": 0.63}}], "lowest_form_over_the_lowest_state_of_Nb_here_eV": {"r²SCAN": 1.62, "PBEsol": 1.63, "RPBE": 1.5}, "main_hops": [{"hop": 1, "between_forms": ["F", "C"], "atoms_that_move_A": [["Mo", 2.85], ["Mo", 2.14], ["Nb", 1.32]], "Nb_at_the_top": {"height_A": 1.18, "neighbours_A": {"Mo": [2.59, 2.62, 2.65, 2.68, 2.72, 2.79, 2.81, 2.83, 3.06, 3.07, 3.17, 3.18, 3.23]}, "next_atom_beyond_those_A": 3.73, "Voronoi_volume_A3": 15.5, "Bader_charge_e": 0.57}, "top_over_its_two_ends_eV": {"r²SCAN": [0.89, 1.49]}, "top_over_the_lowest_form_eV": {"r²SCAN": 1.52}}, {"hop": 2, "between_forms": ["F", "E"], "atoms_that_move_A": [["Nb", 2.53], ["Mo", 2.46], ["Mo", 1.93], ["Mo", 1.5], ["Mo", 0.85]], "Nb_at_the_top": {"height_A": 1.49, "neighbours_A": {"Mo": [2.46, 2.55, 2.62, 2.71, 2.75, 2.78, 2.89, 2.91]}, "next_atom_beyond_those_A": 3.32, "Voronoi_volume_A3": 16.6, "Bader_charge_e": 0.47}, "top_over_its_two_ends_eV": {"r²SCAN": [1.5, 1.8]}, "top_over_the_lowest_form_eV": {"r²SCAN": 2.13}}], "lowest_route_along_[001]": {"hops_in_a_repeat": 4, "repeat_A": {"[001]": 3.15, "[3-50]": 0.0}, "highest_hop": 1, "migration_barrier_eV": {"r²SCAN": 1.52, "PBEsol": 1.45, "RPBE": 1.4}}, "lowest_route_along_[3-50]": {"hops_in_a_repeat": 22, "repeat_A": {"[001]": 4.73, "[3-50]": 9.19}, "highest_hop": 2, "migration_barrier_eV": {"r²SCAN": 2.13, "PBEsol": 2.01, "RPBE": 1.91}}}], "result": {"in the perfect crystal": {"carried_in_r²SCAN_by": "Nb in place of Mo, with one Mo vacancy", "activation_energy_eV": {"r²SCAN": 4.44, "PBEsol": 4.26, "RPBE": 3.98}}, "along [001]": {"carried_in_r²SCAN_by": "Nb as an interstitial, or on a site beside an interstitial Mo atom", "activation_energy_eV": {"r²SCAN": 3.14, "PBEsol": 3.08, "RPBE": 2.9}}, "along [3-50]": {"carried_in_r²SCAN_by": "Nb in place of Mo, with one Mo vacancy", "activation_energy_eV": {"r²SCAN": 3.33, "PBEsol": 3.35, "RPBE": 3.06}}, "segregation_energy_eV_negative_if_bound": {"r²SCAN": -0.21, "PBEsol": -0.17, "RPBE": -0.17}, "easiest_top_over_the_lowest_state_in_the_perfect_crystal_eV": {"r²SCAN": 2.93, "PBEsol": 2.9, "RPBE": 2.73}, "easiest_direction_less_the_perfect_crystal_eV": {"r²SCAN": -1.31, "PBEsol": -1.18, "RPBE": -1.08}, "agreement": "The methods agree on the sign. In r²SCAN, PBEsol and RPBE the activation energy is lower along the boundary. They span 0.23 eV, or 18% of the largest.", "with_the_segregation_energy_counted": {"about": "That difference plus the segregation energy is the change in the activation energy of the flux of Nb, while it's dilute and in equilibrium with the perfect crystal. A strongly bound one soon fills its sites, and then gains less.", "easiest_direction_less_the_perfect_crystal_eV": {"r²SCAN": -1.51, "PBEsol": -1.35, "RPBE": -1.25}, "agreement": "The methods agree on the sign. In r²SCAN, PBEsol and RPBE that flux has a lower activation energy along the boundary. They span 0.26 eV, or 17% of the largest."}, "log10_rates": {"about": "The common logarithm of (kT/h) exp(−E/kT), per second, with that activation energy as E. The prefactor is assumed, and entropies and correlation are left out, so it may be off by a few powers of ten.", "at_100_C": {"easiest direction": {"r²SCAN": -29.5, "PBEsol": -28.7, "RPBE": -26.3, "spread": 3.2}, "perfect crystal": {"r²SCAN": -47.1, "PBEsol": -44.6, "RPBE": -40.9, "spread": 6.2}}, "at_400_C": {"easiest direction": {"r²SCAN": -10.4, "PBEsol": -9.9, "RPBE": -8.6, "spread": 1.8}, "perfect crystal": {"r²SCAN": -20.1, "PBEsol": -18.7, "RPBE": -16.7, "spread": 3.4}}}}, "structures": {"of": "Nb as an interstitial, or on a site beside an interstitial Mo atom, at the boundary, relaxed in r²SCAN", "cell_A": [[9.4523, 0.0, 0.0], [4.7262, 9.186, 0.0], [0.0, 0.0, 26.3686]], "boundary_at_z_A": 13.18, "symbols": "Mo Mo Mo Mo Mo Mo Mo Mo Mo Mo Mo Mo Mo Mo Mo Mo Mo Mo Mo Mo Mo Mo Mo Mo Mo Mo Mo Mo Mo Mo Mo Mo Mo Mo Mo Mo Mo Mo Mo Mo Mo Mo Mo Mo Mo Mo Mo Mo Mo Mo Mo Mo Mo Mo Mo Mo Mo Mo Mo Mo Mo Mo Mo Mo Mo Mo Mo Mo Mo Mo Mo Mo Mo Mo Mo Mo Mo Mo Mo Mo Mo Mo Mo Mo Mo Mo Mo Mo Mo Mo Mo Mo Mo Mo Mo Mo Mo Mo Mo Mo Mo Mo Mo Mo Mo Mo Mo Mo Mo Mo Mo Mo Mo Mo Mo Mo Mo Mo Mo Mo Mo Mo Mo Mo Mo Mo Mo Mo Mo Mo Mo Mo Mo Mo Mo Mo Mo Mo Mo Mo Mo Mo Mo Mo Nb", "lowest_form_A": [[0.13, 4.9, 0.52], [1.66, 7.1, 0.65], [2.12, 0.15, 1.61], [0.5, 2.29, 1.95], [-0.29, 6.89, 24.42], [1.33, 4.75, 24.76], [2.45, 2.51, 25.72], [0.92, 0.31, 25.84], [3.28, 4.9, 0.52], [4.81, 7.1, 0.65], [5.27, 0.15, 1.61], [3.65, 2.29, 1.95], [2.86, 6.89, 24.42], [4.48, 4.75, 24.76], [5.6, 2.51, 25.72], [4.07, 0.31, 25.84], [6.44, 4.9, 0.52], [7.96, 7.1, 0.65], [8.42, 0.15, 1.61], [6.8, 2.29, 1.95], [6.01, 6.89, 24.42], [7.63, 4.75, 24.76], [8.75, 2.51, 25.72], [7.22, 0.31, 25.84], [1.88, 4.43, 2.56], [0.31, 6.63, 3.02], [-1.18, 8.75, 3.62], [1.96, 1.76, 4.15], [0.36, 3.91, 4.67], [1.92, 6.06, 5.19], [0.35, 8.22, 5.75], [0.35, 1.2, 6.27], [1.91, 3.35, 6.83], [0.32, 5.52, 7.36], [-1.24, 7.66, 7.91], [1.92, 0.65, 8.43], [0.29, 2.8, 8.97], [1.85, 4.95, 9.5], [0.38, 7.11, 10.1], [0.37, 0.07, 10.43], [3.28, 4.38, 11.59], [0.17, 4.4, 11.6], [-0.53, 6.66, 12.75], [0.67, 9.01, 12.66], [1.48, 4.32, 13.72], [-0.11, 2.11, 14.05], [-0.44, 9.09, 14.83], [1.2, 6.92, 15.19], [-0.24, 4.76, 15.83], [1.32, 2.6, 16.29], [2.81, 0.47, 16.89], [-0.3, 7.46, 17.46], [1.27, 5.29, 17.94], [-0.32, 3.12, 18.47], [1.24, 0.98, 19.02], [1.24, 8.0, 19.54], [-0.34, 5.82, 20.1], [1.23, 3.66, 20.62], [2.79, 1.51, 21.17], [-0.36, 8.53, 21.7], [1.24, 6.38, 22.22], [-0.34, 4.17, 22.75], [1.14, 2.05, 23.35], [1.13, 9.04, 23.8], [5.03, 4.43, 2.56], [3.46, 6.63, 3.02], [1.97, 8.75, 3.62], [5.11, 1.76, 4.16], [3.51, 3.9, 4.67], [5.07, 6.06, 5.19], [3.5, 8.22, 5.74], [3.5, 1.2, 6.28], [5.06, 3.35, 6.83], [3.48, 5.5, 7.32], [1.89, 7.68, 7.86], [5.05, 0.66, 8.44], [3.46, 2.79, 8.97], [5.01, 4.97, 9.47], [3.42, 7.14, 9.89], [3.57, 0.08, 10.55], [4.93, 2.29, 11.21], [4.67, 6.69, 11.91], [2.08, 6.7, 12.46], [3.87, 9.11, 12.6], [4.64, 4.29, 13.72], [3.08, 2.11, 13.98], [2.7, 9.05, 14.79], [4.36, 6.93, 15.2], [2.9, 4.78, 15.8], [4.46, 2.59, 16.28], [5.96, 0.46, 16.87], [2.82, 7.44, 17.4], [4.41, 5.29, 17.93], [2.83, 3.14, 18.47], [4.39, 0.98, 19.02], [4.38, 7.99, 19.54], [2.81, 5.83, 20.1], [4.38, 3.66, 20.62], [5.94, 1.5, 21.17], [2.79, 8.53, 21.7], [4.39, 6.38, 22.22], [2.81, 4.17, 22.74], [4.29, 2.05, 23.35], [4.28, 9.04, 23.8], [8.18, 4.43, 2.56], [6.61, 6.63, 3.01], [5.13, 8.75, 3.62], [8.26, 1.77, 4.16], [6.66, 3.91, 4.67], [8.22, 6.06, 5.2], [6.66, 8.22, 5.75], [6.65, 1.21, 6.27], [8.21, 3.37, 6.84], [6.63, 5.52, 7.36], [5.07, 7.66, 7.85], [8.2, 0.67, 8.4], [6.6, 2.81, 8.97], [8.16, 4.98, 9.53], [6.68, 7.1, 10.12], [6.69, 0.14, 10.52], [8.06, 2.28, 11.21], [6.43, 4.39, 11.57], [6.41, 6.48, 13.45], [6.89, 8.92, 12.61], [7.83, 4.23, 13.72], [6.21, 2.13, 13.92], [5.86, 9.09, 14.84], [7.64, 6.92, 15.46], [6.06, 4.74, 15.85], [7.6, 2.57, 16.29], [9.11, 0.45, 16.87], [5.95, 7.45, 17.45], [7.57, 5.27, 17.98], [5.98, 3.12, 18.48], [7.54, 0.97, 19.02], [7.54, 8.0, 19.56], [5.96, 5.83, 20.1], [7.53, 3.65, 20.63], [9.09, 1.5, 21.17], [5.94, 8.53, 21.7], [7.54, 6.38, 22.22], [5.96, 4.17, 22.74], [7.44, 2.05, 23.35], [7.43, 9.04, 23.8], [1.76, 2.2, 11.3]], "top_of_the_easiest_route_A": [[0.13, 4.9, 0.52], [1.66, 7.1, 0.65], [2.12, 0.15, 1.61], [0.5, 2.29, 1.95], [-0.29, 6.89, 24.42], [1.33, 4.75, 24.76], [2.45, 2.51, 25.72], [0.92, 0.31, 25.84], [3.28, 4.9, 0.52], [4.81, 7.1, 0.65], [5.27, 0.15, 1.61], [3.65, 2.29, 1.95], [2.86, 6.89, 24.42], [4.48, 4.75, 24.76], [5.6, 2.51, 25.72], [4.07, 0.31, 25.84], [6.44, 4.9, 0.52], [7.96, 7.1, 0.65], [8.42, 0.15, 1.61], [6.8, 2.29, 1.95], [6.01, 6.89, 24.42], [7.63, 4.75, 24.76], [8.75, 2.51, 25.72], [7.22, 0.31, 25.84], [1.92, 4.41, 2.56], [0.37, 6.6, 3.02], [-1.12, 8.71, 3.62], [2.03, 1.72, 4.16], [0.44, 3.85, 4.68], [2.02, 6.01, 5.2], [0.47, 8.16, 5.76], [0.47, 1.12, 6.29], [2.04, 3.27, 6.82], [0.47, 5.43, 7.34], [-1.07, 7.57, 7.88], [2.11, 0.55, 8.41], [0.49, 2.69, 9.0], [2.01, 4.89, 9.43], [0.57, 6.95, 10.12], [0.7, -0.18, 10.48], [2.34, 2.2, 11.02], [0.16, 4.46, 11.47], [-0.76, 6.64, 12.88], [0.8, 8.82, 12.64], [1.2, 4.35, 13.7], [0.14, 1.9, 11.88], [-0.61, 9.23, 14.73], [0.99, 7.05, 15.19], [-0.48, 4.92, 15.81], [1.11, 2.71, 16.38], [2.63, 0.54, 16.86], [-0.51, 7.57, 17.38], [1.09, 5.4, 17.93], [-0.48, 3.22, 18.49], [1.1, 1.04, 19.03], [1.1, 8.06, 19.55], [-0.46, 5.91, 20.08], [1.12, 3.73, 20.62], [2.69, 1.56, 21.18], [-0.45, 8.58, 21.7], [1.17, 6.42, 22.22], [-0.39, 4.21, 22.74], [1.09, 2.08, 23.35], [1.09, 9.06, 23.8], [5.07, 4.4, 2.56], [3.52, 6.61, 3.02], [2.03, 8.72, 3.63], [5.18, 1.72, 4.16], [3.59, 3.86, 4.67], [5.16, 6.01, 5.19], [3.61, 8.16, 5.76], [3.63, 1.12, 6.27], [5.21, 3.27, 6.83], [3.62, 5.44, 7.33], [2.08, 7.58, 7.89], [5.26, 0.56, 8.46], [3.66, 2.71, 8.9], [5.14, 4.88, 9.45], [3.72, 6.99, 10.08], [3.78, -0.15, 10.52], [4.81, 2.14, 11.52], [3.38, 4.53, 11.53], [2.36, 6.62, 12.83], [3.92, 8.73, 12.65], [4.37, 4.36, 13.74], [2.68, 2.2, 14.06], [2.53, 9.2, 14.76], [4.15, 7.03, 15.2], [2.66, 4.9, 15.77], [4.22, 2.7, 16.36], [5.78, 0.52, 16.9], [2.64, 7.55, 17.39], [4.24, 5.4, 17.93], [2.67, 3.22, 18.47], [4.25, 1.04, 19.03], [4.26, 8.06, 19.55], [2.69, 5.9, 20.08], [4.27, 3.72, 20.62], [5.84, 1.56, 21.18], [2.7, 8.57, 21.7], [4.32, 6.42, 22.22], [2.76, 4.21, 22.74], [4.24, 2.08, 23.35], [4.24, 9.06, 23.81], [8.22, 4.41, 2.56], [6.67, 6.6, 3.02], [5.18, 8.71, 3.62], [8.33, 1.72, 4.16], [6.74, 3.85, 4.68], [8.32, 6.01, 5.2], [6.76, 8.15, 5.75], [6.78, 1.13, 6.31], [8.35, 3.26, 6.84], [6.77, 5.43, 7.35], [5.23, 7.57, 7.87], [8.41, 0.57, 8.47], [6.77, 2.66, 9.11], [8.29, 4.86, 9.4], [6.9, 6.96, 10.12], [6.92, -0.08, 10.51], [7.19, 1.99, 12.16], [6.53, 4.49, 11.51], [5.53, 6.62, 12.83], [7.09, 8.92, 12.63], [7.48, 4.44, 13.76], [5.75, 2.2, 14.3], [5.7, 9.21, 14.74], [7.29, 7.08, 15.18], [5.82, 4.92, 15.82], [7.36, 2.71, 16.41], [8.93, 0.51, 16.91], [5.79, 7.56, 17.39], [7.39, 5.41, 17.93], [5.82, 3.22, 18.49], [7.4, 1.04, 19.04], [7.4, 8.07, 19.54], [5.84, 5.9, 20.09], [7.43, 3.73, 20.62], [8.99, 1.56, 21.18], [5.86, 8.58, 21.7], [7.47, 6.42, 22.22], [5.91, 4.21, 22.74], [7.39, 2.08, 23.35], [7.39, 9.06, 23.81], [8.92, 2.21, 14.36]]}, "notes_on_the_results": {"doubts": ["For Nb as an interstitial, or on a site beside an interstitial Mo atom, at the boundary: its highest hop along [3-50] moves 5 atoms at once, by 9.3 Å in all, in a cell only 9.5 Å wide, so its barrier may depend on that width."]}, "run_times": ["search for forms and paths on the learned potential PET-MAD, 26 runs (127 to 145 atoms): 2 to 3,672 s each on 8 vCPUs (AMD EPYC, Intel Xeon).", "search for forms and paths on the learned potential PET-MAD, 2 runs (143 to 145 atoms): 2,668 to 4,184 s each on 16 vCPUs (AMD EPYC).", "force constants on the learned potential PET-MAD, from which DFT's optimiser starts, 28 runs (143 to 145 atoms): 32 to 219 s each on 8 vCPUs (AMD EPYC, Intel Xeon).", "r²SCAN relaxations of forms, paths and saddles in the DFT code, 32 runs (143 to 145 atoms): 11 to 184 s each on one H100.", "r²SCAN single point, with a search for lower electronic states, in the DFT code, 27 runs (127 to 145 atoms): 33 to 67 s each on one H100.", "PBEsol stresses of the perfect crystal, for its lattice, in the DFT code (1 atoms): 5 s on 16 vCPUs (AMD EPYC).", "PBEsol single point, with a search for lower electronic states, in the DFT code, 13 runs (127 to 145 atoms): 22 to 34 s each on one H100.", "RPBE stresses of the perfect crystal, for its lattice, in the DFT code (1 atoms): 4 s on 16 vCPUs (AMD EPYC).", "RPBE single point, with a search for lower electronic states, in the DFT code, 13 runs (127 to 145 atoms): 16 to 40 s each on one H100.", "r²SCAN single point, with a search for lower electronic states, in the DFT code (144 atoms): 51 s on one H200.", "PBEsol single point, with a search for lower electronic states, in the DFT code (144 atoms): 20 s on one H200.", "RPBE single point, with a search for lower electronic states, in the DFT code (144 atoms): 23 s on one H200.", "r²SCAN relaxations of forms, paths and saddles in the DFT code, 10 runs (127 to 128 atoms): 227 to 2,039 s each on 8 vCPUs (AMD EPYC, AMD EPYC 9755, Intel Xeon, Intel Xeon 6975P-C).", "r²SCAN single point, with a search for lower electronic states, in the DFT code (128 atoms): 265 s on 16 vCPUs (AMD EPYC).", "PBEsol single point, with a search for lower electronic states, in the DFT code (128 atoms): 143 s on 16 vCPUs (AMD EPYC).", "RPBE single point, with a search for lower electronic states, in the DFT code (128 atoms): 108 s on 16 vCPUs (AMD EPYC)."]}